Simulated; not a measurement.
{"formula": "Ir2HfSn", "space_group": "P6_3/mmc", "property": "Bader charges", "method": {"name": "r²SCAN, with Bader's analysis of the density", "program": "our DFT code", "known_error": "In our tests on over 100 crystals, our DFT code's and VASP's mean charges of an element differed by 0.01 e in the median, and by about 0.3 e at most, in perchlorates, where our DFT code's match a calculation with all the electrons."}, "notes": ["A Bader charge is not an oxidation state: in a salt it's usually smaller, and in an alloy it also counts how the atoms share the space.", "Our own script averages the atoms' charges, and gives any maximum of the density on a bond between two like atoms of a non-metal or metalloid to those atoms.", "Electrons between the atoms, as in an electride, count as an atom's unless the density has a maximum there.", "The values leave out spin–orbit coupling."], "structure": {"cell": {"a": 4.377, "c": 8.693}, "sites": [["Hf", "2c", "1/3", "2/3", 0.25], ["Ir", "4f", "1/3", "2/3", 0.5967], ["Sn", "2a", 0, 0, 0]], "relaxed_in": "r²SCAN", "starting_structure": "a guess, made by putting other elements into a known structure and scaling its cell"}, "values": {"mean_charges_e": {"Ir": -1.31, "Hf": 1.88, "Sn": 0.74}, "mean_basin_volumes_Å3": {"Hf": 13.2, "Ir": 21.2, "Sn": 16.4}}, "ground_state": {"method": "r²SCAN", "program": "our DFT code", "energy_above_hull_meV_per_atom": 139, "magnetic_order": "none"}, "run_times": {"this_property": ["Our DFT code, r²SCAN single point with Bader charges (8 atoms, 726 k-points): 22 s on 4 vCPUs (AMD EPYC)."]}}